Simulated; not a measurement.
{"property": "local vibrational modes of a defect", "host": "monoclinic HfO₂", "formula": "HfO2", "defect": "Ca on a site of Hf paired with N on a site of O", "symbol": "Ca_Hf–N_O", "charge": "+3", "space_group_of_the_host": "P2_1/c", "series": ["Local modes of N on a site of O paired with another defect, in monoclinic HfO₂", "Local modes of Ca_Hf–N_O in monoclinic HfO₂, by charge", "Local modes of Ca_Hf–N_O(+3) across hosts"], "method": "Every value is calculated by DFT, and not measured, in the plane-wave PAW program VASP 6.6.1, and is in the meta-GGA r²SCAN unless it's under another method's name. The cell has 144 sites, on the lattice of r²SCAN in our DFT code, with one mean-value k-point, a cutoff of 500 eV and the PAW files Ca_sv_GW, Hf_sv_GW, N_GW_new and O_GW_new. Its charge has a uniform background, and its forces no correction for that. Each run began with a rough one in PBEsol, from neutral atoms, whose mismatch in charge can set off a BRMIX warning there. The form and spin that it starts from were the lowest at this charge in HSE06, in a search of many sites, shapes and spins in our DFT code, on an earlier build, in which this charge is stable for some Fermi levels. That leaves out states whose carrier spreads into the host's bands. Such a search misses a lower form in about 4% of cases. r²SCAN relaxed that start, and moved the light atom (N#1) by ±0.02 Å along three axes. The other force constants began as the perfect supercell's in r²SCAN, with guessed springs for new bonds. Those that a local mode needs were then calculated, by further moves along it, until at least 95% of it lay along calculated moves. That analysis is by our own code. To compare methods, r²SCAN, the screened hybrid HSE06 and the GGAs PBEsol and RPBE were each set to relax the defect in a cell of 96 sites with one k-point, and to move it there along the highest of those modes, up to three (only the highest of a degenerate set), allowing for a small change in their shape. All keep that one lattice. Each method's own would change its values. There is no dispersion term, spin–orbit coupling, temperature or zero-point expansion of the lattice.", "lab_check": "For modes of heavier atoms, r²SCAN passed a check against 45 measured lines in semiconductors, with none in an oxide. It found no mode for one. Its harmonic values of the rest were 2.0% off on average and 9% at worst, and its changes between defects in one host were 8% off, with the right sign in 269 of the 270 that were over 3%. HSE06 was about 2% off, and PBEsol and RPBE 3 to 4% too low. Over both H and heavier atoms, 45 isotope shifts were 4.6% off. Most of the measured lines were read in abstracts, reviews and tables, and no mode in a gap of the host's bands was among them.", "known_error": "Most defects' modes in such crystals differ by under 3% between this cell and a smaller one. But among those for which the smaller was given up, as here, they differed by up to 15%, and no cell larger than this one was tried. Harder PAW files at 950 eV changed 115 defects' modes by 0.5% on average and 7% at most. Moving every atom changed three defects' by at most 0.2%. A mode near a band's edge can count as local in one cell and not in another, and one can be missed if it's weakly localised, above all in a gap, or if it lies mostly on a displaced neighbour. Under 1,000 cm⁻¹ HSE06's values, which come from its forces, are now and then rough. ", "definitions": "A local mode here lies outside the perfect crystal's phonon bands (over 1% above their top, or in a gap and 2.5% clear of them), and has at least 30% of its kinetic energy on the light atoms and their neighbours. The defect's other atoms may have modes of their own, which are given apart, and only where they were calculated and lie over 2% above the bands. The point group is that of the atoms within about 3 Å of the defect, to 0.05 Å. Modes that it makes degenerate are given as one, at their mean, since the cell's shape and its k-points can split them, and can lower the point group too. Wavenumbers are harmonic unless they're called anharmonic, and are for each element's commonest isotope. Whether a mode shows in infrared absorption or Raman scattering isn't calculated. A light atom's force constants and own wavenumbers are with every other atom held, along its three principal axes, and aren't lines of a spectrum. Its quartiles are those of the wavenumbers among which its kinetic energy along that axis is shared once all atoms move. Inside the host's bands these are rough, since they rest mostly on the perfect crystal's force constants, and are no sharp lines. A small v is a vacancy.", "notes": ["In the search r²SCAN preferred a somewhat different structure, so in r²SCAN this one may be metastable.", "A smaller cell, of 96 sites, was tried first and given up. A light atom's bond came out 3.7% off the search's."], "structure_in_r²SCAN": {"shape": "One Ca lies on a 7-fold site of Hf, with 6 O at 2.17 to 2.44 Å. One N lies between the sites, with 3 O at 1.39 to 1.46 Å and 3 Hf at 2.60 to 2.69 Å. A 3-fold site of O is empty, 2.15 Å from the Ca and 2.70 Å from the N. Those two atoms are 3.62 Å apart.", "point_group": "C1", "atoms_Å": {"N#1": "0.000 0.000 0.000", "O#2": "-0.721 -1.187 -0.074", "O#3": "-0.584 0.754 1.052", "O#4": "-0.279 0.776 -1.209", "Hf#5": "0.845 2.409 0.483", "Hf#6": "1.485 0.084 -2.211", "Hf#7": "-2.495 -0.346 0.942", "Ca#8": "-1.792 -2.622 -1.732"}, "largest_force_left_eV/Å": 0.009}, "electrons_in_r²SCAN": {"net_spin_μB": 0, "least_gap_within_one_spin_at_the_k_point_eV": 4.37, "energies_of_other_net_spins_above_it_unrelaxed_with_96_sites_and_one_k_point_eV": {"2 μB": 4.46}}, "top_of_the_host's_phonon_bands_in_r²SCAN": "820 cm⁻¹, from the force constants of a perfect cell of 144 sites. Those lack the long-range field of the longest longitudinal optical waves, which may lie higher, or in a gap. Without that field a gap among the optical bands can also close, and a mode in it then isn't listed.", "local_modes": [{"r²SCAN_wavenumber_cm⁻¹": 993, "degeneracy": 1, "lies": "21% above the host's phonon bands", "shares_of_its_kinetic_energy": {"N#1": 0.67, "O#2": 0.17, "O#3": 0.11, "O#4": 0.04}, "moves_for_a_longest_of_1": {"N#1": "0.98 0.14 -0.14", "O#2": "-0.38 -0.28 0.02", "O#3": "-0.33 0.06 0.18", "O#4": "-0.18 0.10 -0.10"}, "changes_of_bonds_with_those_moves": {"N#1–O#2": 1.06, "N#1–O#3": 0.73, "N#1–O#4": 0.17, "N#1–Hf#5": -0.43, "N#1–Hf#6": -0.67, "N#1–Hf#7": 0.98}, "isotopes_in_r²SCAN": [{"change": "¹⁵N in place of ¹⁴N at N#1", "wavenumber_cm⁻¹": 971, "shift_cm⁻¹": -22.1}], "by_method_with_96_sites_and_one_k_point_cm⁻¹": {"r²SCAN": 996, "HSE06": 1044, "PBEsol": 977, "RPBE": 969}, "methods'_range_as_%_of_their_mean": 7.5}, {"r²SCAN_wavenumber_cm⁻¹": 861, "degeneracy": 1, "lies": "5% above the host's phonon bands, but so near them that the longest longitudinal optical waves, which the cell lacks, may reach it", "shares_of_its_kinetic_energy": {"N#1": 0.6, "O#2": 0.19, "O#3": 0.11, "O#4": 0.03}, "moves_for_a_longest_of_1": {"N#1": "0.09 -0.85 -0.52", "O#2": "0.19 0.45 0.18", "O#3": "-0.33 0.16 0.17", "O#4": "-0.07 0.12 0.15"}, "changes_of_bonds_with_those_moves": {"N#1–O#2": -1.2, "N#1–O#3": 1.22, "N#1–Hf#5": 0.87, "N#1–Hf#6": -0.45, "N#1–Hf#7": 0.15}, "isotopes_in_r²SCAN": [{"change": "¹⁵N in place of ¹⁴N at N#1", "wavenumber_cm⁻¹": 844, "shift_cm⁻¹": -17.1}], "by_method_with_96_sites_and_one_k_point_cm⁻¹": {"r²SCAN": 864, "HSE06": 965, "PBEsol": 852, "RPBE": 835}, "methods'_range_as_%_of_their_mean": 14.7}], "light_atoms_in_r²SCAN": [{"atom": "N#1", "neighbours_Å": {"O#2": 1.391, "O#3": 1.42, "O#4": 1.463, "Hf#5": 2.598, "Hf#6": 2.665, "Hf#7": 2.69}, "principal_axes": [{"axis": "-0.97 -0.14 0.18", "force_constant_eV/Å²": 37.7, "own_wavenumber_cm⁻¹": 855, "quartiles_cm⁻¹": [560, 990, 990]}, {"axis": "-0.04 0.88 0.48", "force_constant_eV/Å²": 26.4, "own_wavenumber_cm⁻¹": 717, "quartiles_cm⁻¹": [340, 860, 860]}, {"axis": "-0.22 0.46 -0.86", "force_constant_eV/Å²": 19.8, "own_wavenumber_cm⁻¹": 619, "quartiles_cm⁻¹": [370, 690, 780]}]}], "bonds_by_method_with_96_sites_and_one_k_point_Å": {"mean from N#1 to O#2 and O#3": {"r²SCAN": 1.404, "HSE06": 1.391, "PBEsol": 1.402, "RPBE": 1.413}}, "host_crystal": {"primitive_cell_Å": ["5.1136 0.0000 -0.0068", "0.0000 5.1816 0.0000", "-0.8647 0.0000 5.2237"], "supercell_matrices": {"144 sites": [[-1, 2, -1], [1, 2, 1], [2, -1, -1]], "96 sites": [[0, 0, -2], [2, 0, 1], [-1, -2, 0]]}}, "run_times": ["r²SCAN relaxation, force constants and local modes, in VASP, in the small cell (96 atoms): 6,548 s on 16 vCPUs (AMD EPYC).", "r²SCAN relaxation, force constants and local modes, in VASP, in the main cell (144 atoms): 16,435 s on 32 vCPUs (AMD EPYC).", "r²SCAN relaxation and displacements, in VASP, in the small cell (96 atoms): 2,674 s on 16 vCPUs (AMD EPYC).", "HSE06 relaxation and displacements, in VASP, in the small cell (96 atoms): 7,550 s on 32 vCPUs (AMD EPYC).", "PBEsol relaxation and displacements, in VASP, in the small cell (96 atoms): 1,558 s on 16 vCPUs (AMD EPYC).", "RPBE relaxation and displacements, in VASP, in the small cell (96 atoms): 1,769 s on 16 vCPUs (AMD EPYC).", "r²SCAN single point at another spin, in VASP, in the small cell (96 atoms): 531 s on 32 vCPUs (AMD EPYC)."]}